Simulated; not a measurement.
{"series": "On bare bixbyite Sc₂O₃(111), M(CH₃)₃ converts the oxide: one Sc atom leaves with CH₃ ligands, and the rest of the reagent stays", "what_changes": "the central atom M", "about": "These values are gathered from the members' own records, and the series may have further members that aren't given here. A pair of members is compared in the methods that have both. The methods disagree on it if two put it in opposite orders, each by more than any stated margin, and it's otherwise too close to tell if one is within that margin. Signs are counted likewise. A percentage is null where the mean size is within the margin. Agreement between methods doesn't show that they're right.", "quantities": [{"quantity": "the energy of the conversion, in eV", "methods_and_checks": ["A model of a step in thermal atomic layer etching. Materials and reagents are varied systematically, so this pair needn't be a known or workable etch. Each value is the energy of its equation's right side less the left, so a large positive one is a very unfavourable step. What isn't in square brackets is a gas. Each gas is the one written molecule, though some would condense or form dimers, as those of Al and Ga do strongly. A conversion counts from the free reagent and the bare surface, so it includes the binding of all that stays. The merely adsorbed reagent may lie far lower, so a negative value doesn't show that the oxide is etched. Plane-wave PAW DFT, with no zero-point terms. Learned potentials proposed the structures, r²SCAN+rVV10 converged them, and any other method is a single point on those. RPBE has no dispersion term, so can put a state that dispersion binds, as it does a large adsorbed molecule, far too high. This sort of step hasn't been checked against measurements on surfaces. With two or more ligands on the atom, one search alone can miss a far lower form. "], "members": [{"member": "Al", "note": "[surface] + Al(CH₃)₃ → [converted surface] + Sc(CH₃)₃.", "r²SCAN+rVV10": 3.04, "HSE06-D3(BJ)": 3.17, "rev-vdW-DF2": 3.02, "RPBE": 2.81, "ωB97M-V": 3.0}, {"member": "Ga", "note": "[surface] + Ga(CH₃)₃ → [converted surface] + Sc(CH₃)₃.", "r²SCAN+rVV10": 5.27, "HSE06-D3(BJ)": 5.39, "rev-vdW-DF2": 5.26, "RPBE": 5.03, "ωB97M-V": 5.29}], "agreement": {"margin": 0.03, "all methods but RPBE": {"on_each_member's_sign": {"agree": 2, "disagree": 0}, "on_each_pair's_order": {"agree": 1, "disagree": 0}}, "all methods": {"on_each_member's_sign": {"agree": 2, "disagree": 0}, "on_each_pair's_order": {"agree": 1, "disagree": 0}}, "HSE06-D3(BJ) against r²SCAN+rVV10": {"on_each_member's_sign": {"agree": 2, "disagree": 0}, "on_each_pair's_order": {"agree": 1, "disagree": 0}, "mean_difference": 0.125, "mean_absolute_difference_as_percent_of_the_mean_size": 3.0, "mean_absolute_difference_in_changes_between_members_as_percent_of_their_mean_size": 0.4}, "rev-vdW-DF2 against r²SCAN+rVV10": {"on_each_member's_sign": {"agree": 2, "disagree": 0}, "on_each_pair's_order": {"agree": 1, "disagree": 0}, "mean_difference": -0.015, "mean_absolute_difference_as_percent_of_the_mean_size": 0.4, "mean_absolute_difference_in_changes_between_members_as_percent_of_their_mean_size": 0.4}, "ωB97M-V against r²SCAN+rVV10": {"on_each_member's_sign": {"agree": 2, "disagree": 0}, "on_each_pair's_order": {"agree": 1, "disagree": 0}, "mean_difference": -0.01, "mean_absolute_difference_as_percent_of_the_mean_size": 0.7, "mean_absolute_difference_in_changes_between_members_as_percent_of_their_mean_size": 2.7}, "RPBE against r²SCAN+rVV10": {"on_each_member's_sign": {"agree": 2, "disagree": 0}, "on_each_pair's_order": {"agree": 1, "disagree": 0}, "mean_difference": -0.235, "mean_absolute_difference_as_percent_of_the_mean_size": 5.7, "mean_absolute_difference_in_changes_between_members_as_percent_of_their_mean_size": 0.4}}}]}